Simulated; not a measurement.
{"series": "Adsorption of the compounds MF3 on β-Si₃N₄(0001) with 6.0 OH and 6.0 NH per nm²", "what_changes": "the central atom M", "about": "These values are gathered from the members' own records, and the series may have further members that aren't given here. A pair of members is compared in the methods that have both. The methods disagree on it if two put it in opposite orders, each by more than any stated margin, and it's otherwise too close to tell if one is within that margin. Signs are counted likewise. A percentage is null where the mean size is within the margin. Agreement between methods doesn't show that they're right.", "quantities": [{"quantity": "adsorption energy, in eV", "methods_and_checks": ["Plane-wave PAW DFT, with one adsorbate in a periodic slab's cell. A learned potential proposed the poses, r²SCAN+rVV10 relaxed the best, and the other functionals took its lowest structure, which they relaxed again on metals and left as it was elsewhere, so another form may be lower in them. Each value is for the lowest structure found in which the adsorbate stays whole, counted from the clean slab and the free adsorbate, and is negative for binding. A member that reacted in every start, or in effect in its lowest structure, is missing. Reactions weren't searched for and no barrier was calculated, so a member with no remark on a lower product may be only metastable too. Members can also differ in their cell, as each one's coverage shows, and unlike surfaces in their slab's thickness and in how fully they're ended."], "members": [{"member": "BF3", "note": "0.7 per nm²; B bonded to the surface's O at 1.49 Å, hydrogen-bonded, with 1 O–H bond of the slab opened; counted from a metastable form of the clean slab; its class is unchecked against measurements", "r²SCAN+rVV10": -0.91, "rev-vdW-DF2": -0.71, "RPBE-D3": -0.49, "HSE06-D3": -0.76, "ωB97M-V": -0.87}, {"member": "NF3", "note": "0.7 per nm²; no bond to the surface; counted from a metastable form of the clean slab; its class is unchecked against measurements", "r²SCAN+rVV10": -0.3, "rev-vdW-DF2": -0.18, "RPBE-D3": -0.12, "HSE06-D3": -0.17, "ωB97M-V": -0.28}, {"member": "ClF3", "note": "0.7 per nm²; Cl partly bonded to the surface's O at 2.26 Å, hydrogen-bonded; counted from a metastable form of the clean slab; the search also met a lower product of a reaction, at -1.24 eV in r²SCAN+rVV10; that product may have a partly filled band, so its energy may depend more than usual on the coverage; its class is unchecked against measurements", "r²SCAN+rVV10": -0.63, "rev-vdW-DF2": -0.61, "RPBE-D3": -0.46, "HSE06-D3": -0.43, "ωB97M-V": -0.41}], "agreement": {"margin": 0.05, "all methods": {"on_each_member's_sign": {"agree": 3, "disagree": 0}, "on_each_pair's_order": {"agree": 2, "disagree": 0, "too_close_to_tell": 1}}, "rev-vdW-DF2 against r²SCAN+rVV10": {"on_each_member's_sign": {"agree": 3, "disagree": 0}, "on_each_pair's_order": {"agree": 3, "disagree": 0}, "mean_difference": 0.113, "mean_absolute_difference_as_percent_of_the_mean_size": 18.5, "mean_absolute_difference_in_changes_between_members_as_percent_of_their_mean_size": 29.5}, "RPBE-D3 against r²SCAN+rVV10": {"on_each_member's_sign": {"agree": 3, "disagree": 0}, "on_each_pair's_order": {"agree": 2, "disagree": 0, "too_close_to_tell": 1}, "mean_difference": 0.257, "mean_absolute_difference_as_percent_of_the_mean_size": 41.8, "mean_absolute_difference_in_changes_between_members_as_percent_of_their_mean_size": 41.0}, "HSE06-D3 against r²SCAN+rVV10": {"on_each_member's_sign": {"agree": 3, "disagree": 0}, "on_each_pair's_order": {"agree": 3, "disagree": 0}, "mean_difference": 0.16, "mean_absolute_difference_as_percent_of_the_mean_size": 26.1, "mean_absolute_difference_in_changes_between_members_as_percent_of_their_mean_size": 11.5}, "ωB97M-V against r²SCAN+rVV10": {"on_each_member's_sign": {"agree": 3, "disagree": 0}, "on_each_pair's_order": {"agree": 3, "disagree": 0}, "mean_difference": 0.0933, "mean_absolute_difference_as_percent_of_the_mean_size": 15.2, "mean_absolute_difference_in_changes_between_members_as_percent_of_their_mean_size": 32.8}}}]}